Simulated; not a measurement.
{"formula": "Ti2At3Cl3", "space_group": "P-62m", "property": "effective masses", "method": {"name": "r²SCAN+rVV10 without spin–orbit coupling or phonons, as the bare bands' conductivity masses, averaged over each edge's carriers at 300 K", "program": "The DFT code and BoltzTraP2 26.3.1", "known_error": "We have no test on magnets or on bands as narrow as its electrons', whose masses depend strongly on the functional, and whose real carriers often hop as small polarons."}, "notes": ["A carrier's mass is the harmonic mean over directions.", "The distance to the next band is the least at one k-point, among the states within 0.1 eV of the edge.", "The masses are averaged over magnetic domains.", "Spin–orbit coupling on its heavy atoms can change the masses markedly.", "The moments are held in their order, which a real crystal may have lost at 300 K. Another order, even of nearly the same energy, can halve or double a heavy mass.", "The remaining notes are on the crystal's structure and ground state.", "Nearly all the compounds of At from which the hull is built are copies of like elements' compounds, so a missing competing phase is likelier than usual.", "Spin–orbit coupling, left out unless a result names it, is strong in At. In our r²SCAN tests it raised four astatides' formation energies by 0.2 eV per At atom, lowered KAtF₄'s by as much, and narrowed the astatides' gaps by up to 0.9 eV.", "Without a U, the gap in r²SCAN+rVV10 of a compound with moments on an open d shell can be several times too narrow.", "r²SCAN+rVV10 can choose the wrong magnetic order, or give one to a crystal that really has none."], "caution": "Some of these results are doubtful; see the notes after them.", "values": {"electron_mass_mₑ": 6.7, "electron_masses_by_direction_mₑ": {"in the ab plane": 7.8, "along c": 5.2}, "electron_density_of_states_mass_mₑ": 12, "effective_density_of_conduction_states_at_300_K_per_cm3": 1.1e+21, "distance_to_the_next_conduction_band_of_its_spin_eV": 0.0, "hole_mass_mₑ": 1.5, "hole_masses_by_direction_mₑ": {"in the ab plane": 6.5, "along c": 0.61}, "hole_density_of_states_mass_mₑ": 4.3, "effective_density_of_valence_states_at_300_K_per_cm3": 2.2e+20, "distance_to_the_next_valence_band_of_its_spin_eV": 0.0}, "structure": {"cell": {"a": 7.138, "c": 6.128}, "sites": [["Ti", "2e", 0, 0, 0.2669], ["At", "3f", 0.3326, 0, 0], ["Cl", "3g", 0.7265, 0, 0.5]], "relaxed_in": "r²SCAN+rVV10", "starting_structure": "a guess, made by putting other elements into another crystal's structure, with its cell estimated from like compounds, by learned potentials and a fit to DFT's volumes"}, "ground_state": {"method": "r²SCAN+rVV10", "program": "dft", "energy_above_hull_meV_per_atom": 27, "magnetic_order": "antiferromagnetic"}, "notes_on_the_results": {"notes": ["Two bands of one spin meet at the conduction bottom, to within 5 meV.", "The gap of these bands, 0.55 eV, is well under HSE06's, 2.22, but HSE06 can overstate the gaps of such compounds, so either may be the nearer.", "The real crystal may be a metal, without these band edges.", "The magnetic cell is twice as large as the crystal's primitive cell. That folds the bands, so the next band can be the same one, brought from another wavevector."]}, "run_times": {"this_property": ["r²SCAN+rVV10 single point with band energies, 6 runs (16 atoms, 72 k-points, spin-polarised): from 39 s (bands at 1 k-point) to 9.4 min (bands at 245 k-points) on 16 vCPUs, summing to 26 min.", "BoltzTraP2, band interpolation and Boltzmann transport (16 atoms, 16 bands, 410 irreducible k-points): 5 s on 4 vCPUs (Intel Xeon).", "Together these used 6.9 vCPU-hours."]}}